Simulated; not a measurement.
{"material": "Pm-3m LuMg(100) on Fm-3m SrS(100)", "family": "metals on semiconductors and insulators", "design": {"substrate": "SrS", "film": "LuMg", "fit": 1}, "method": "One abrupt interface between two stoichiometric slabs in vacuum, at 0 K, with the film strained to the substrate. Indices are on the axes of each space group's standard setting. Each crystal was relaxed beforehand in r²SCAN+rVV10 in VASP. The learned potential PET-MAD ranked its faces and endings, and with D3 chose the arrangement, and but for magnetic metals and some other magnets set the film's thinning and inner displacements and each slab's far face, which DFT holds as they are. r²SCAN+rVV10 in our DFT code (PAW, 480 eV, dipole correction) relaxed up to 6 Å on each side of the interface, and the same atoms of each slab alone, for up to three pairs of endings. The values are those of the pair with the highest work of separation less the cost of its two cuts, which is the potential's less what the bare slabs gain in DFT. Band edges are those of the unstrained bulk crystals in HSE06, plus any spin–orbit shift from r²SCAN in VASP, lined up by the atoms' potentials in each slab's middle, and followed to the interface along any field there.", "check_against_measurements": {"summary": "The barriers were compared with published measurements on 249 pairs, whatever face was measured and with a pair's two barriers related by its measured gap, and were 0.45 eV off for electrons and 0.53 for holes (root mean square), with the largest misses on wide gaps. Their differences between two substrates under one metal beat predicting none, though for electrons only narrowly without the gaps of over 5 eV, but those between two metals on one substrate didn't: they were 0.44 eV off against 0.38, though 70% of those measured at 0.2 eV or more had the right sign. The works were compared with those of 62 pairs, mostly from liquid drops on ceramics or glass and then raised by 28% (the median by which the solid metals' calculated surface energies exceed their liquids' measured surface tensions), and were 0.76 J/m² too high on average, most of all on nitrides, SiC and diamond, and their differences were worse than predicting none (1.04 against 0.54 J/m²). The dipole is unchecked. Where two metals' barriers were calculated to differ by 0.65 eV or more, the measured difference was typically a third of that, so a ranking of metals is the calculation's, and may not hold in real contacts. The 25 electron barriers that were calculated at 0.6 eV or less, with 1.5 eV or more for holes, were 0.5 eV too low on average. About a fifth of the library was added after this comparison: most of its magnets, ordered alloys and semimetals, every crystal of over 24 atoms, and those with Pr, Nd or a noble gas. Eleven electron barriers with those metals, seven of them Cr's, were then 0.77 eV off, or 0.43 without Cr on BN, which was 2.2 eV too low. Three more were stopped unfinished.", "properties": {"electron barrier": {"bar": "missed, with an error in a change of substrate of 0.63 eV, against a bar of 0.40 and 1.31 for predicting no change", "least_change_taken_as_resolved": "0.65 eV"}, "hole barrier": {"bar": "missed, with an error in a change of substrate of 0.80 eV, against a bar of 0.40 and 1.71 for predicting no change", "least_change_taken_as_resolved": "0.8 eV"}}, "failed": {"a barrier's change between two metals on one substrate": "an error of 0.44 eV, against a bar of 0.40 and 0.38 for predicting no change", "work of separation": "an error in a change of 1.04 J/m², against a bar of 0.45 and 0.54 for predicting no change"}}, "known_limit": "Against measurements of liquid metals on crystals with a gap, this method's works of separation did worse than predicting no change. They are those of ideal, clean faces, and can be many times the measured ones, above all on diamond, SiC and nitrides. Where our DFT code holds a lanthanide's 4f shell in the core, it uses pslibrary's PAW files with an added f projector. That projector was set by agreement with VASP, so a repeat in VASP isn't wholly independent. Our DFT code often warns that a k-mesh, which is shifted off Γ, lacks the crystal's symmetry. For 107 bulk crystals with that warning, the HSE06 gaps were within 0.1 eV of VASP's. Its effect on the slabs is untested.", "warnings": ["The 4f electrons of Lu are held in the core, as for a trivalent atom, by pslibrary's PAW files with an added f projector that was set by agreement with VASP.", "Nothing tests how far the two crystals would react in time, or whether this interface could be grown. Other faces, endings or oxygen contents can give very different values."], "substrate": {"formula": "SrS", "space_group": "Fm-3m", "lattice_lengths_A": [6.025, 6.025, 6.025], "face": "(100)", "cells_in_the_ending": 1, "outer_planes_before_relaxing": "SrS, SrS at 3.0 Å", "on_the_relaxed_bare_face": "each element's outermost atom lies at a depth of 0.0 Å for S and 0.0 Å for Sr", "hse06_gap_eV": 3.42, "r2scan_rvv10_gap_without_spin_orbit_coupling_eV": 2.86, "spin_orbit_coupling_included": true, "bare_ionisation_energy_eV": 5.1, "bare_electron_affinity_eV": 1.68}, "film": {"formula": "LuMg", "space_group": "Pm-3m", "lattice_lengths_A": [3.71, 3.71, 3.71], "face": "(100)", "cells_in_the_ending": 1, "outer_planes_before_relaxing": "Lu, Mg at 1.9 Å", "on_the_relaxed_bare_face": "each element's outermost atom lies at a depth of 0.0 Å for Lu and 1.7 Å for Mg", "note": "The lattice lengths are the unstrained crystal's, and the bare levels the strained film's.", "bare_work_function_eV": 3.21}, "fit": "5 cells of LuMg(100) on 4 of SrS(100), with [02-1] along [011], in 72.6 Å² and 88 atoms; the film is strained by +2.7% and +2.7% in the plane and −2.6% along its normal", "values": {"electron_barrier_eV": 0.2, "hole_barrier_eV": 3.21, "work_of_separation_J_per_m2": 0.89, "shortest_distance_across_A": 2.7, "interface_dipole_eV": 1.32}, "standard_errors": {}, "definitions": {"electron_barrier_eV": "The substrate's conduction edge less the Fermi level.", "hole_barrier_eV": "The Fermi level less the substrate's valence edge.", "work_of_separation_J_per_m2": "The energy to part the interface into two relaxed slabs, with the film still strained.", "shortest_distance_across_A": "The shortest distance between an atom of the substrate and one of the film.", "interface_dipole_eV": "How far joining raises the film's levels against the substrate's, from where a common vacuum level puts them."}, "search": ["the learned potential PET-MAD, with D3's dispersion, relaxed 32 placings of 2 pairs of endings, and has a work of separation of 0.98 J/m² for this one", "SrS ends, before relaxing and in one cell of its face, in SrS, SrS at 3.0 Å", "LuMg ends, before relaxing and in one cell of its face, in Lu, Mg at 1.9 Å"], "other_endings": ["in the same DFT with LuMg ending in Mg, Lu at 1.9 Å, which ranks 0.36 J/m² behind: electron barrier 0.44 eV, hole barrier 2.98 eV, dipole +1.47 eV and work of separation 0.53 J/m², with a bare work function of 3.59 eV for LuMg and Mg–S nearest across (its joined cell's furthest atom, of Mg, moved 0.64 Å)"], "bonding": "shortest distance across 2.70 Å (Lu–S, the film's atom first); contacts within 1.17 times their covalent radii and 0.7 Å of both atoms' shortest: Lu–S 5.5 per nm² at 2.70 Å, Lu–Sr 1.4 per nm² at 3.42 Å", "structure": {"cell_A": [[8.521, 0.0, 0.0], [0.0, 8.521, 0.0], [0.0, 0.0, 44.8]], "symbols": "Sr S Sr S Sr S Sr S Sr S Sr S Sr S Sr S Sr S Sr S Sr S Sr S Sr S Sr S Sr S Sr S Sr S Sr S Sr S Sr S Sr S Sr S Sr S Sr S Mg Lu Mg Lu Mg Lu Mg Lu Mg Lu Mg Lu Mg Lu Mg Lu Mg Lu Mg Lu Mg Lu Mg Lu Mg Lu Mg Lu Mg Lu Mg Lu Mg Lu Mg Lu Mg Lu Mg Lu", "substrate_atoms": 48, "positions_from_the_learned_potential_A": [[2.13, 2.13, 7.23], [0.0, 4.26, 7.19], [0.0, 0.0, 10.17], [2.13, 2.13, 10.19], [2.13, 2.13, 13.2], [0.0, 0.0, 13.2], [0.0, 0.0, 16.21], [2.13, 2.13, 16.21], [2.13, 2.13, 19.18], [8.51, 8.52, 19.26], [8.52, 8.51, 22.24], [2.19, 2.1, 22.26], [2.13, 6.39, 7.23], [0.0, 0.0, 7.19], [0.0, 4.26, 10.17], [2.13, 6.39, 10.19], [2.13, 6.39, 13.2], [-0.0, 4.26, 13.2], [-0.0, 4.26, 16.21], [2.13, 6.39, 16.21], [2.12, 6.39, 19.19], [8.52, 4.26, 19.25], [8.52, 4.25, 22.2], [2.1, 6.32, 22.27], [6.39, 2.13, 7.23], [4.26, 4.26, 7.19], [4.27, 0.0, 10.17], [6.39, 2.13, 10.19], [6.39, 2.13, 13.2], [4.26, -0.0, 13.2], [4.26, -0.0, 16.21], [6.39, 2.13, 16.21], [6.39, 2.13, 19.18], [4.26, 8.52, 19.25], [4.26, 8.52, 22.2], [6.4, 2.19, 22.26], [6.39, 6.39, 7.23], [4.26, 0.0, 7.19], [4.27, 4.26, 10.17], [6.39, 6.39, 10.19], [6.39, 6.39, 13.2], [4.26, 4.26, 13.2], [4.26, 4.26, 16.21], [6.39, 6.39, 16.21], [6.38, 6.39, 19.19], [4.25, 4.26, 19.22], [4.26, 4.26, 22.17], [6.32, 6.41, 22.26], [4.25, 4.25, 37.61], [5.1, 6.81, 35.79], [4.25, 4.25, 33.98], [5.1, 6.81, 32.22], [4.25, 4.25, 30.41], [5.21, 6.68, 28.59], [4.26, 4.25, 26.6], [5.73, 6.53, 24.89], [5.96, 0.84, 37.61], [6.81, 3.4, 35.79], [5.95, 0.84, 33.98], [6.8, 3.4, 32.22], [5.95, 0.84, 30.41], [6.68, 3.28, 28.59], [5.61, 0.69, 26.82], [6.54, 2.77, 24.89], [0.84, 2.54, 37.61], [1.69, 5.1, 35.79], [0.84, 2.55, 33.98], [1.69, 5.1, 32.22], [0.84, 2.55, 30.41], [1.83, 5.21, 28.59], [0.69, 2.88, 26.82], [1.97, 5.72, 24.89], [2.55, 7.66, 37.61], [3.4, 1.69, 35.79], [2.55, 7.66, 33.98], [3.4, 1.69, 32.22], [2.54, 7.66, 30.41], [3.28, 1.82, 28.59], [2.88, 7.81, 26.82], [2.77, 1.98, 24.89], [7.66, 5.95, 37.61], [8.51, 8.51, 35.79], [7.66, 5.95, 33.98], [8.51, 8.51, 32.22], [7.66, 5.95, 30.41], [8.51, 8.51, 28.75], [7.81, 5.62, 26.83], [8.51, 8.51, 25.76]], "relaxed_positions_A": [[2.13, 2.13, 7.23], [0.0, 4.26, 7.19], [0.0, 0.0, 10.17], [2.13, 2.13, 10.19], [2.13, 2.13, 13.2], [0.0, 0.0, 13.2], [0.0, 0.0, 16.21], [2.13, 2.13, 16.21], [2.13, 2.12, 19.21], [8.52, 8.52, 19.25], [8.52, 8.52, 22.26], [2.21, 2.1, 22.24], [2.13, 6.39, 7.23], [0.0, 0.0, 7.19], [0.0, 4.26, 10.17], [2.13, 6.39, 10.19], [2.13, 6.39, 13.2], [0.0, 4.26, 13.2], [0.0, 4.26, 16.21], [2.13, 6.39, 16.21], [2.12, 6.39, 19.21], [8.52, 4.26, 19.22], [8.52, 4.26, 22.19], [2.1, 6.3, 22.24], [6.39, 2.13, 7.23], [4.26, 4.26, 7.19], [4.27, 0.0, 10.17], [6.39, 2.13, 10.19], [6.39, 2.13, 13.2], [4.26, 0.0, 13.2], [4.26, 0.0, 16.21], [6.39, 2.13, 16.21], [6.39, 2.13, 19.21], [4.26, 8.52, 19.22], [4.26, 8.52, 22.19], [6.41, 2.21, 22.24], [6.39, 6.39, 7.23], [4.26, 0.0, 7.19], [4.27, 4.26, 10.17], [6.39, 6.39, 10.19], [6.39, 6.39, 13.2], [4.26, 4.26, 13.2], [4.26, 4.26, 16.21], [6.39, 6.39, 16.21], [6.39, 6.39, 19.21], [4.26, 4.26, 19.18], [4.26, 4.26, 22.11], [6.3, 6.41, 22.24], [4.26, 4.25, 37.62], [5.11, 6.81, 35.79], [4.26, 4.25, 33.99], [5.1, 6.81, 32.22], [4.25, 4.25, 30.41], [5.21, 6.65, 28.61], [4.25, 4.25, 26.59], [5.74, 6.56, 24.88], [5.96, 0.84, 37.62], [6.81, 3.4, 35.79], [5.96, 0.84, 33.99], [6.81, 3.4, 32.22], [5.96, 0.84, 30.41], [6.65, 3.29, 28.61], [5.65, 0.69, 26.84], [6.56, 2.77, 24.88], [0.85, 2.55, 37.62], [1.7, 5.1, 35.79], [0.85, 2.55, 33.99], [1.7, 5.1, 32.22], [0.84, 2.55, 30.41], [1.85, 5.21, 28.61], [0.69, 2.86, 26.85], [1.95, 5.73, 24.88], [2.55, 7.66, 37.62], [3.4, 1.7, 35.79], [2.55, 7.66, 33.99], [3.4, 1.7, 32.22], [2.55, 7.66, 30.41], [3.29, 1.85, 28.61], [2.86, 7.82, 26.84], [2.77, 1.95, 24.88], [7.66, 5.95, 37.62], [8.52, 8.51, 35.79], [7.66, 5.96, 33.99], [8.51, 8.51, 32.22], [7.66, 5.96, 30.41], [8.51, 8.51, 28.72], [7.82, 5.65, 26.84], [8.51, 8.51, 25.67]], "largest_force_eV_per_A": 0.012}, "run_times": ["structure search with the learned potential PET-MAD and D3 (88 atoms): 106 s on 16 vCPUs (AMD EPYC).", "r²SCAN+rVV10 potentials and edges of a bulk crystal in our DFT code (2 atoms): 4 s on 16 vCPUs (AMD EPYC).", "HSE06 band edges of a bulk crystal in our DFT code (2 atoms): 4 s on 16 vCPUs (AMD EPYC).", "r²SCAN+rVV10 relaxation of a slab in our DFT code, 4 runs (40 to 88 atoms): 55 to 843 s each on 16 vCPUs (AMD EPYC, Intel Xeon).", "r²SCAN+rVV10 single point of a slab in our DFT code, 4 runs (40 to 88 atoms): 69 to 927 s each on 16 vCPUs (AMD EPYC).", "r²SCAN+rVV10 relaxation of a slab in our DFT code (48 atoms): 32 s on 16 vCPUs (Intel Xeon).", "r²SCAN+rVV10 single point of a slab in our DFT code (48 atoms): 46 s on 16 vCPUs (AMD EPYC)."]}